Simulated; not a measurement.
{"reaction": "Ti(CH3)Cl3 + AlH(CH3)2 → TiHCl3 + Al(CH3)3", "what": "Exchange of ligands in the gas: CH3 on Ti changes places with H on the Al of AlH(CH3)2.", "about": "One reaction of two uncharged molecules in the gas. The first is a precursor for atomic layer or chemical vapour deposition, a fragment of one or the product of its earlier exchanges, and the other a co-reactant, etchant, by-product or radical that it may meet. Such reactions run where doses overlap, and are only analogues of those on a surface. The reaction was listed by rule, so the same pair may react faster in another way, and its molecules may never have been made. Each is taken as a monomer, though some, such as BH3 and many of Al's, dimerise. Formulas show which atoms are joined, and no multiple bonds.", "method": {"program": "PySCF 2.15.1, in Gaussian basis sets with density fitting. Elements beyond Kr have scalar-relativistic core potentials, and lighter ones no relativity.", "search": "The learned potential OrbMol-v2 searched each molecule's shapes, conformers and spins. It sought the path from random guesses with the bonds half made, and by drawing the free molecules together, and followed each saddle down on both sides. Isomers of one complex are taken to interconvert freely.", "structures": "The lowest few forms of each molecule and the lowest path's saddles were relaxed in ωB97X-D3(BJ), in def2-TZVP with def2-SVP on C and H. So were that path's intermediates, and the reactants' complex and the deepest one where the potential binds them by over 34 kJ/mol, in one whole spin. That functional also gave the harmonic vibrations (by finite differences), the dipoles, the Mayer bond orders and the Hirshfeld charges, whose free atoms are spherical, spin-restricted Hartree–Fock ones.", "energies": "Single points on those structures in def2-TZVPD, with no counterpoise correction. ωB97M-V is the main method, and each molecule has the spin that is lowest in it. Open shells are unrestricted, and so is a singlet saddle, pair's complex or molecule with a partly filled d shell, where ωB97X-D3(BJ) finds that lower. Those states were tested for stability only in that functional, from which the others start. The d⁰ molecules of Cr, Ru and Os were tested too, unless a doubt says otherwise, but are taken as open shells only where all four functionals prefer that by 8 kJ/mol or more, since exact exchange favours it. Other singlet molecules are restricted and untested. r²SCAN has no exact exchange, and usually puts barriers too low. Spin–orbit coupling is left out, but for the levels of free O, OH and halogen atoms, which are from separate first-order PBE0 runs in our DFT code.", "CCSD(T)": "On restricted Hartree–Fock orbitals with a frozen core, in def2-TZVPP, plus MP2's change on going to def2-QZVPP. It isn't extrapolated to a complete basis. Transition metals' outer s and p shells, and the d shells of Ga to Br and In to I, are correlated in these valence bases with no counterpoise correction, which overbinds their saddles and complexes (by up to 26 kJ/mol, or 39%, in a few tests in MP2).", "thermal_terms": "Ideal gases at 1 bar, of rigid rotors with unscaled harmonic vibrations, each in one conformer. The entropy of modes under about 100 cm⁻¹ is damped by Grimme's formula. All the methods share these terms.", "rates": "Transition-state theory from the free reactants over each saddle, with Eckart's tunnelling. That is in series with their meeting, as hard spheres 5 Å across, and with the products' parting, by detailed balance with such a meeting (or for a single product, with its falling apart at kT/h). They're forward rates, in the limit of high pressure, with any complex in a steady state. An error of 10 kJ/mol changes one eightfold at 300 °C. The shared entropies' error can be tenfold too, and isn't in the spread."}, "known_errors": ["Against measurements on small molecules, ωB97M-V missed three of our five marks. Its reaction enthalpies are off by 7 kJ/mol on average (8%) in 27 cases with no transition metal, which passed, and by 20 (24%) in 14 with one, which missed. Its 16 rates of abstraction are off threefold on average, which passed. Its 12 other rates are off twentyfold, and their changes between like cases by 106%, which missed. The worst are its only two of transition metals: Ti(NMe2)4 with NH3 is ten million times too slow, for no known reason, and Fe(CO)4 with H2, which changes spin, 20,000 times too fast. Its 20 activation energies are off by 7 kJ/mol (42%), which missed. In that order CCSD(T), which lacks that Ti case, is off by 6%, 16%, elevenfold, eightfold and 21%. Four more cases have no calculated rate. Nearly all the rates are of silanes and germanes, and none is of Mo, W, Ru, Rh or Ir, nor of an exchange between centres, a silylation, an addition to an oxo or a transfer of O.", "In 47 random cases with a rate, most of them small, a separate search from other random starts gave one over ten times higher in 1 (2%), by 300,000 times, and over ten times lower in 2.", "DFT refines only the potential's lowest saddle for a stage, unless that fails. "], "molecules": {"Ti(CH3)Cl3": {"spin": "singlet", "reacting_bonds": ["Ti–C 2.01 Å, order 1.20"], "dipole_D": 1.74, "symmetry_number": 3}, "AlH(CH3)2": {"spin": "singlet", "reacting_bonds": ["Al–H 1.59 Å, order 0.94"], "charges_e": ["Al +0.55"], "dipole_D": 0.75, "symmetry_number": 2}, "TiHCl3": {"spin": "singlet", "reacting_bonds": ["Ti–H 1.65 Å, order 0.97"], "dipole_D": 0.0, "symmetry_number": 3}, "Al(CH3)3": {"spin": "singlet", "reacting_bonds": ["Al–C 1.96 Å, order 1.05"], "dipole_D": 0.01, "symmetry_number": 6}}, "reaction_enthalpy_at_298_K_kJ_mol": {"ωB97M-V": 13.8, "PW6B95-D3(BJ)": 18.3, "PBE0-D3(BJ)": 18.8, "r²SCAN-D4": 21.3, "CCSD(T)": 18.1, "range": "7.5 kJ/mol, 42% of their mean size", "signs": "agree"}, "of_which_zero_point_kJ_mol": 0.8, "reaction_entropy_at_298_K_J_mol_K": -1.6, "ωB97M-V_reaction_free_energy_at_1_bar_kJ_mol": {"100 °C": 14.7, "200 °C": 15.4, "300 °C": 16.2, "400 °C": 17.1}, "paths": [{"whole_spin": "singlet", "tries": 128, "path": "The lowest found. A lower one may exist.", "stages": [{"saddle_between": "the reactants' complex and an intermediate with both the old and the new bonds, by descents in DFT", "imaginary_mode_cm-1": "146i", "enthalpy_over_the_free_reactants_at_298_K_kJ_mol": {"ωB97M-V": -5.7, "PW6B95-D3(BJ)": -16.2, "PBE0-D3(BJ)": -15.4, "r²SCAN-D4": -9.5, "CCSD(T)": -8.4, "range": "10.5 kJ/mol, 95% of their mean size", "signs": "agree"}, "of_which_zero_point_kJ_mol": 13.3, "entropy_at_298_K_J_mol_K": -184.8, "parting": ["Ti–C 2.12 Å, order 1.04", "Al–H 1.68 Å, order 0.43"], "forming": ["Ti–H 1.77 Å, order 0.49", "Al–C 2.56 Å, order 0.19"], "other_bonds_between_the_two": ["Ti–Al 2.75 Å, order 0.28", "Cl–Al 2.78 Å, order 0.20"], "charge_on_the_first_reactants_atoms_e": -0.09, "structure_Å": "Ti 0.00 0.00 0.00; C -1.11 -0.96 -1.53; H -2.05 -0.43 -1.29; H -1.25 -2.03 -1.33; H -0.99 -0.82 -2.63; Cl -0.95 1.89 0.51; Cl -0.58 -1.56 1.46; Cl 2.27 -0.10 0.16; Al 1.25 -0.50 -2.40; C 1.66 0.49 -4.02; H 2.09 -0.16 -4.80; H 2.38 1.29 -3.81; H 0.75 0.97 -4.43; C 1.63 -2.39 -2.13; H 1.18 -2.99 -2.94; H 2.72 -2.54 -2.17; H 1.28 -2.79 -1.16; H 0.56 0.74 -1.51"}, {"no_barrier": "On the potential the free products can fall together into an intermediate with both the old and the new bonds with no barrier. ωB97X-D3(BJ) single points at 24 places on that approach, from +2 to -96 kJ/mol over those molecules in their lowest spins, show none over 4 kJ/mol, though one between two of them wouldn't show, and that functional and basis tend to bind more than ωB97M-V does."}], "lowest_complexes_found": [{"what": "the reactants' complex", "enthalpy_over_the_free_reactants_at_298_K_kJ_mol": {"ωB97M-V": -87.3, "PW6B95-D3(BJ)": -92.3, "PBE0-D3(BJ)": -94.6, "r²SCAN-D4": -88.2, "range": "7.3 kJ/mol, 8% of their mean size", "signs": "agree"}, "entropy_at_298_K_J_mol_K": -170.5, "parting": ["Ti–C 2.05 Å, order 1.18", "Al–H 1.72 Å, order 0.38"], "forming": ["Ti–H 1.77 Å, order 0.56", "Al–C 3.90 Å, order 0.00"], "other_bonds_between_the_two": ["Ti–Al 2.98 Å, order 0.22", "Cl–Al 2.25 Å, order 0.66"], "charge_on_the_first_reactants_atoms_e": -0.02}, {"what": "an intermediate with both the old and the new bonds", "enthalpy_over_the_free_reactants_at_298_K_kJ_mol": {"ωB97M-V": -41.8, "PW6B95-D3(BJ)": -54.2, "PBE0-D3(BJ)": -57.9, "r²SCAN-D4": -56.7, "range": "16.1 kJ/mol, 31% of their mean size", "signs": "agree"}, "entropy_at_298_K_J_mol_K": -177.4, "parting": ["Ti–C 2.20 Å, order 0.79", "Al–H 1.66 Å, order 0.43"], "forming": ["Ti–H 1.81 Å, order 0.51", "Al–C 2.18 Å, order 0.45"], "other_bonds_between_the_two": ["Ti–Al 2.81 Å, order 0.29", "H–Al 2.00 Å, order 0.14"], "charge_on_the_first_reactants_atoms_e": 0.0}]}], "rates": {"°C": [100, 200, 300, 400], "log10_rate_constant_cm3_per_molecule_and_s": {"ωB97M-V": [-15.3, -15.4, -15.4, -15.4], "PW6B95-D3(BJ)": [-13.9, -14.2, -14.4, -14.6], "PBE0-D3(BJ)": [-14.0, -14.3, -14.5, -14.6], "r²SCAN-D4": [-14.8, -14.9, -15.0, -15.1], "CCSD(T)": [-15.0, -15.1, -15.1, -15.2], "range": [1.4, 1.2, 1.0, 0.8]}, "ωB97M-V_log10_chance_per_collision": [-5.8, -5.9, -6.0, -6.0], "ωB97M-V_limited_at_300_°C_by": "a saddle", "ωB97M-V_tunnelling_factor_at_the_highest_saddle": [1.0, 1.0, 1.0, 1.0]}, "doubts": ["Some of these results are doubtful; see the notes after them."], "notes_on_the_results": {"doubts": ["Its highest saddle lies below the free reactants in electronic energy, where transition-state theory overstates the rate. No barrier was sought on the way into the complex before it."]}, "run_times": ["search over shapes, conformers and spins, with the learned potential OrbMol-v2, 4 runs (5 to 13 atoms): 15 to 32 s each on 4 vCPUs (AMD EPYC, Intel Xeon).", "ωB97X-D3(BJ) relaxations and vibrations, and single points in four functionals, in PySCF, 2 runs (5 to 8 atoms): 83 to 237 s each on 8 vCPUs (AMD EPYC).", "ωB97X-D3(BJ) relaxations and vibrations, and single points in four functionals, in PySCF, 2 runs (10 to 13 atoms): 106 to 320 s each on 4 vCPUs (AMD EPYC).", "search for a reaction's path, with the learned potential OrbMol-v2, 2 runs (18 atoms): 449 to 535 s each on 16 vCPUs (AMD EPYC).", "ωB97X-D3(BJ) saddle search and vibrations, and single points in four functionals, in PySCF (18 atoms): 4,351 s on 8 vCPUs (Intel Xeon).", "ωB97X-D3(BJ) single points along a path, in PySCF (18 atoms): 549 s on 8 vCPUs (AMD EPYC).", "ωB97X-D3(BJ) relaxation of a complex, its vibrations, and single points in four functionals, in PySCF, 2 runs (18 atoms): 1,786 to 2,050 s each on 8 vCPUs (AMD EPYC).", "CCSD(T) in a triple-zeta basis, and MP2 in that and a quadruple-zeta one, in PySCF (18 atoms): 4,103 s on 32 vCPUs (AMD EPYC).", "CCSD(T) in a triple-zeta basis, and MP2 in that and a quadruple-zeta one, in PySCF, 3 runs (5 to 13 atoms): 206 to 796 s each on 8 vCPUs (AMD EPYC, Intel Xeon).", "CCSD(T) in a triple-zeta basis, and MP2 in that and a quadruple-zeta one, in PySCF (10 atoms): 158 s on 4 vCPUs (AMD EPYC)."]}